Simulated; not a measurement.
{"series": "Adsorption of O on amorphous HfO₂", "what_changes": "how the surface is ended", "about": "These values are gathered from the members' own records, and the series may have further members that aren't given here. A pair of members is compared in the methods that have both. The methods disagree on it if two put it in opposite orders, each by more than any stated margin, and it's otherwise too close to tell if one is within that margin. Signs are counted likewise. A percentage is null where the mean size is within the margin. Agreement between methods doesn't show that they're right.", "quantities": [{"quantity": "adsorption energy, in eV", "methods_and_checks": ["Plane-wave PAW DFT, with one adsorbate in a periodic slab's cell. A learned potential proposed the poses, r²SCAN+rVV10 relaxed the best, and the other functionals took its lowest structure, which they relaxed again on metals and left as it was elsewhere, so another form may be lower in them. Each value is for the lowest structure found in which the adsorbate stays whole, counted from the clean slab and the free adsorbate, and is negative for binding. A member that reacted in every start, or in effect in its lowest structure, is missing. Reactions weren't searched for and no barrier was calculated, so a member with no remark on a lower product may be only metastable too. Members can also differ in their cell, as each one's coverage shows, and unlike surfaces in their slab's thickness and in how fully they're ended."], "members": [{"member": "bare amorphous HfO₂", "note": "0.8 per nm²; O bonded to the surface's Hf at 2.18 Å; its class is unchecked against measurements", "r²SCAN+rVV10": -2.85, "rev-vdW-DF2": -3.08, "RPBE-D3": -2.53, "HSE06-D3": -2.61, "ωB97M-V": -2.73}, {"member": "amorphous HfO₂ with 6.7 F per nm²", "note": "0.8 per nm²; O bonded to the surface's Hf at 2.15 Å, with 1 Hf–O bond of the slab opened, reaching below the outermost atoms; counted from a metastable form of the clean slab; its class is unchecked against measurements", "r²SCAN+rVV10": -2.47, "rev-vdW-DF2": -2.7, "RPBE-D3": -2.22, "HSE06-D3": -2.24, "ωB97M-V": -2.27}, {"member": "amorphous HfO₂ with 6.7 OH per nm²", "note": "0.8 per nm²; O bonded to the surface's Hf at 2.15 Å, with 1 Hf–O bond of the slab opened, reaching below the outermost atoms; its class is unchecked against measurements", "r²SCAN+rVV10": -2.64, "rev-vdW-DF2": -2.89, "RPBE-D3": -2.43, "HSE06-D3": -2.41, "ωB97M-V": -2.43}], "agreement": {"margin": 0.05, "all methods": {"on_each_member's_sign": {"agree": 3, "disagree": 0}, "on_each_pair's_order": {"agree": 3, "disagree": 0}}, "rev-vdW-DF2 against r²SCAN+rVV10": {"on_each_member's_sign": {"agree": 3, "disagree": 0}, "on_each_pair's_order": {"agree": 3, "disagree": 0}, "mean_difference": -0.237, "mean_absolute_difference_as_percent_of_the_mean_size": 8.9, "mean_absolute_difference_in_changes_between_members_as_percent_of_their_mean_size": 5.3}, "RPBE-D3 against r²SCAN+rVV10": {"on_each_member's_sign": {"agree": 3, "disagree": 0}, "on_each_pair's_order": {"agree": 3, "disagree": 0}, "mean_difference": 0.26, "mean_absolute_difference_as_percent_of_the_mean_size": 9.8, "mean_absolute_difference_in_changes_between_members_as_percent_of_their_mean_size": 28.9}, "HSE06-D3 against r²SCAN+rVV10": {"on_each_member's_sign": {"agree": 3, "disagree": 0}, "on_each_pair's_order": {"agree": 3, "disagree": 0}, "mean_difference": 0.233, "mean_absolute_difference_as_percent_of_the_mean_size": 8.8, "mean_absolute_difference_in_changes_between_members_as_percent_of_their_mean_size": 2.6}, "ωB97M-V against r²SCAN+rVV10": {"on_each_member's_sign": {"agree": 3, "disagree": 0}, "on_each_pair's_order": {"agree": 3, "disagree": 0}, "mean_difference": 0.177, "mean_absolute_difference_as_percent_of_the_mean_size": 6.7, "mean_absolute_difference_in_changes_between_members_as_percent_of_their_mean_size": 23.7}}}]}